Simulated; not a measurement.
{"series": "Adsorption of NH3 on monoclinic HfO₂(001)", "what_changes": "how the surface is ended", "about": "These values are gathered from the members' own records, and the series may have further members that aren't given here. A pair of members is compared in the methods that have both. The methods disagree on it if two put it in opposite orders, each by more than any stated margin, and it's otherwise too close to tell if one is within that margin. Signs are counted likewise. A percentage is null where the mean size is within the margin. Agreement between methods doesn't show that they're right.", "quantities": [{"quantity": "adsorption energy, in eV", "methods_and_checks": ["Plane-wave PAW DFT, with one adsorbate in a periodic slab's cell. A learned potential proposed the poses, r²SCAN+rVV10 relaxed the best, and the other functionals took its lowest structure, which they relaxed again on metals and left as it was elsewhere, so another form may be lower in them. Each value is for the lowest structure found in which the adsorbate stays whole, counted from the clean slab and the free adsorbate, and is negative for binding. A member that reacted in every start, or in effect in its lowest structure, is missing. Reactions weren't searched for and no barrier was calculated, so a member with no remark on a lower product may be only metastable too. Members can also differ in their cell, as each one's coverage shows, and unlike surfaces in their slab's thickness and in how fully they're ended."], "members": [{"member": "bare monoclinic HfO₂(001)", "note": "0.9 per nm²; N bonded to the surface's Hf at 2.35 Å, hydrogen-bonded; counted from a metastable form of the clean slab", "r²SCAN+rVV10": -1.64, "rev-vdW-DF2": -1.45, "RPBE-D3": -1.32, "HSE06-D3": -1.58, "ωB97M-V": -1.63}, {"member": "fluorinated monoclinic HfO₂(001), with 7.6 bridging F per nm²", "note": "0.9 per nm²; N bonded to the surface's Hf at 2.33 Å, hydrogen-bonded; counted from a metastable form of the clean slab; its class is unchecked against measurements", "r²SCAN+rVV10": -1.59, "rev-vdW-DF2": -1.44, "RPBE-D3": -1.34, "HSE06-D3": -1.53, "ωB97M-V": -1.59}, {"member": "aminated monoclinic HfO₂(001), with 3.8 bridging NH₂ and 3.8 bridging OH per nm²", "note": "0.9 per nm²; N bonded to the surface's Hf at 2.42 Å, hydrogen-bonded; counted from a metastable form of the clean slab; its class is unchecked against measurements", "r²SCAN+rVV10": -0.96, "rev-vdW-DF2": -0.81, "RPBE-D3": -0.76, "HSE06-D3": -0.91, "ωB97M-V": -0.97}, {"member": "hydroxylated monoclinic HfO₂(001), with 7.6 bridging OH per nm²", "note": "0.9 per nm²; N bonded to the surface's Hf at 2.37 Å, hydrogen-bonded; its class is unchecked against measurements", "r²SCAN+rVV10": -1.19, "rev-vdW-DF2": -1.05, "RPBE-D3": -0.98, "HSE06-D3": -1.13, "ωB97M-V": -1.17}], "agreement": {"margin": 0.05, "all methods": {"on_each_member's_sign": {"agree": 4, "disagree": 0}, "on_each_pair's_order": {"agree": 5, "disagree": 0, "too_close_to_tell": 1}}, "rev-vdW-DF2 against r²SCAN+rVV10": {"on_each_member's_sign": {"agree": 4, "disagree": 0}, "on_each_pair's_order": {"agree": 5, "disagree": 0, "too_close_to_tell": 1}, "mean_difference": 0.157, "mean_absolute_difference_as_percent_of_the_mean_size": 11.7, "mean_absolute_difference_in_changes_between_members_as_percent_of_their_mean_size": 6.1}, "RPBE-D3 against r²SCAN+rVV10": {"on_each_member's_sign": {"agree": 4, "disagree": 0}, "on_each_pair's_order": {"agree": 5, "disagree": 0, "too_close_to_tell": 1}, "mean_difference": 0.245, "mean_absolute_difference_as_percent_of_the_mean_size": 18.2, "mean_absolute_difference_in_changes_between_members_as_percent_of_their_mean_size": 16.4}, "HSE06-D3 against r²SCAN+rVV10": {"on_each_member's_sign": {"agree": 4, "disagree": 0}, "on_each_pair's_order": {"agree": 5, "disagree": 0, "too_close_to_tell": 1}, "mean_difference": 0.0575, "mean_absolute_difference_as_percent_of_the_mean_size": 4.3, "mean_absolute_difference_in_changes_between_members_as_percent_of_their_mean_size": 1.2}, "ωB97M-V against r²SCAN+rVV10": {"on_each_member's_sign": {"agree": 4, "disagree": 0}, "on_each_pair's_order": {"agree": 5, "disagree": 0, "too_close_to_tell": 1}, "mean_difference": 0.005, "mean_absolute_difference_as_percent_of_the_mean_size": 0.7, "mean_absolute_difference_in_changes_between_members_as_percent_of_their_mean_size": 4.1}}}]}